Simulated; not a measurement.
{"formula": "Lu11Y5O24", "space_group": "C2", "property": "band gap", "method": {"name": "HSE06, without phonons or spin–orbit coupling, but for the values that name the coupling", "program": "dft"}, "notes": ["The change that spin–orbit coupling makes to the gap is from HSE06 made self-consistent with it."], "values": {"band_gap_eV": 5.53, "gap_type": "direct", "valence_top_at": "Γ", "conduction_bottom_at": "Γ", "least_direct_gap_eV": 5.53, "band_gap_with_spin_orbit_eV": 5.5, "least_direct_gap_with_spin_orbit_eV": 5.5}, "structure": {"cell": {"a": 14.745, "b": 10.435, "c": 10.433, "beta": 134.96}, "sites": [["Lu", "2a", 0, 0, 0], ["Lu", "2a", 0, 0.5003, 0], ["Lu", "2b", 0, 0.4363, 0.5], ["Lu", "4c", 0.0318, 0.219, 0.7824], ["Lu", "4c", 0.0324, 0.7177, 0.2821], ["Lu", "4c", 0.2493, 0.4687, 0.0307], ["Lu", "4c", 0.2495, 0.4681, 0.5318], ["Y", "2b", 0, 0.9371, 0.5], ["Y", "4c", 0.2494, 0.2176, 0.2493], ["Y", "4c", 0.2491, 0.7194, 0.2482], ["O", "4c", 0.1065, 0.3486, 0.0071], ["O", "4c", 0.1066, 0.5877, 0.5071], ["O", "4c", 0.1064, 0.8488, 0.2059], ["O", "4c", 0.1088, 0.0901, 0.7104], ["O", "4c", 0.1187, 0.6183, 0.9756], ["O", "4c", 0.1195, 0.1182, 0.2631], ["O", "4c", 0.1196, 0.3175, 0.4768], ["O", "4c", 0.1208, 0.8172, 0.766], ["O", "4c", 0.1502, 0.0747, 0.0201], ["O", "4c", 0.15, 0.3626, 0.7804], ["O", "4c", 0.151, 0.5749, 0.2811], ["O", "4c", 0.1527, 0.8593, 0.5208]], "relaxed_in": "r²SCAN", "starting_structure": "a guess, made by putting other elements into another crystal's structure, and relaxing or resizing it with learned potentials"}, "ground_state": {"method": "r²SCAN", "program": "dft", "energy_above_hull_meV_per_atom": 2, "band_gap_eV": 4.34, "magnetic_order": "none"}, "notes_on_the_results": {"on_the_method": {"known_error": "In our tests on crystals other than halides to which it gave 4 to 6 eV, HSE06 missed 14 measured band gaps by 0.4 eV on average, nearly always too narrow, and 28 edges of absorption by as much, either way."}}, "run_times": {"this_property": ["HSE06 single point (40 atoms, 2×2×2 k-mesh): 37 s on 16 vCPUs (AMD EPYC).", "r²SCAN+SOC single point with band energies (40 atoms, 16 k-points, with a search for the band edges over many further k-points): 2.0 min on 16 vCPUs (AMD EPYC).", "HSE06+SOC single point (40 atoms, 2×2×2 k-mesh): 2.8 min on 32 vCPUs (AMD EPYC).", "Together these used 2.2 vCPU-hours."]}}